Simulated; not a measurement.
{"subject": "Diffusion of Si along the (21-31) twin boundary of Ru (hcp)", "series": ["Solutes and the host's own atoms diffusing along the (21-31) twin boundary of Ru (hcp), in which the moving element changes", "Diffusion of Si along grain boundaries of Ru (hcp), in which the boundary changes", "Diffusion of Si along the (21-31) twin boundary of metals, in which the host changes"], "method": "Plane-wave PAW r²SCAN, at a cutoff of 450 eV, with no spin–orbit coupling, zero-point energy, tunnelling or entropy. The periodic cell has 168 sites and one defect, 8.9 Å from its images. Its size is fixed, as are the atoms at its second boundary, 12.4 Å away. The perfect crystal's cell has 96 sites, and meshes that are about as dense. A learned potential proposed the defect's forms and the hops between them, some of several atoms at once, within about 4.5 Å of the boundary. An optimiser of ours then relaxed on r²SCAN's forces the forms that might be lowest, and the forms and saddles of the lowest routes, aiming at 0.03 eV/Å, on 4 k-points and with a Gaussian smearing of 0.25 eV. Those runs had no spin. It passed by those of the host's hops that the potential, corrected by the case's DFT results, put about 0.3 eV or more under their route's top. Hops in which atoms pass from site to site in a ring round the cell were left out. Each relaxed hop was traced from end to end, in steps that move no atom by more than about 1 Å, so a short one may have no points but its ends and its top. No frequencies were calculated. Each energy is a single point on 25 k-points, with a search for lower electronic states, extrapolated from a smearing of 0.15 eV. There the program solves a few k-points and interpolates to the rest, and the search's trials take a coarser mesh. The other methods are such single points on r²SCAN's deciding structures, on 25 k-points, scaled to their own volume of Ru: PBEsol (360 eV, lengths × 0.9954) and RPBE (360 eV, lengths × 1.0116). Lengths, charges and moments are r²SCAN's. A route is a chain of hops that carries Si on without end, at least partly along the named direction, and its migration barrier is its highest point over that defect's lowest form. A guest and its vacancy or extra atom travel together, within about half the cell's width, so routes on which they part are left out. Each activation energy counts from the lowest state in its own cell, so where the boundary binds the mover it can have a higher one than the crystal and still carry more. An activation energy adds the cost of forming that defect from the lowest state of Si in the same cell, with the host's atoms taken from or given to the perfect crystal.", "known_errors": "In random cases without a gap, a second search, twice as hard and on another potential, changed the easiest direction's value by 0.03 eV on average (2% of the mean value), and by over 0.1 eV in 4 of 32, and the other direction's by 0.02 eV on average (1% of the mean value), and by over 0.1 eV in 3 of 32. In tests, mostly of metals' grain boundaries, a new search in a cell of about twice the area changed the easiest direction's value by 0.15 eV on average (8% of the mean value), and by over 0.1 eV in 7 of 12, and the other direction's by 0.13 eV on average (6% of the mean value), and by over 0.1 eV in 3 of 11. One ordered boundary or interface at 0 K isn't a real one, which is more disordered and has many routes.", "lab_check": "This sort missed its lab check, of activation energies in metals. Differences between guests in one metal were off by 0.41 eV, or 148% of their measured size. Differences between metals' self-diffusion were off by 0.50 eV, or 54% of their measured size. Most guests' measurements are of the triple product, which includes segregation, and were compared with the route's top over the guest in the perfect crystal. The median of three of our higher-energy boundaries stood for a polycrystal. Each was taken in its easiest direction, though a real polycrystal needs the harder ones too.", "clean_boundary": {"method": "r²SCAN", "crystal": "hcp", "disorientation_deg": 31.92, "energy_J_m2": 1.965, "excess_volume_A": 0.3, "work_of_separation_J_m2": 5.08, "roomiest_hole_radius_A": 2.09, "roomiest_hole_radius_in_the_bulk_A": 1.89, "repeat_in_coincidence_cells": 1, "found_by": "A search of 1,665 trials on interatomic potentials, ranked by the learned PET-MAD, varied the grains' slide, the boundary's number of atoms and its repeat, at the crystal's composition. r²SCAN relaxed the lowest candidates, and this is the lowest of those that ended soundly, or the simplest that ties with it."}, "in_the_perfect_crystal": [{"defect": "Si on a site", "searched": {"PET-MAD": {"starts": 5, "forms": 1}, "r²SCAN": {"forms": 1}}, "forms": [{"form": "A", "Si": {"neighbours_A": {"Ru": [2.64, 2.64, 2.64, 2.64, 2.64, 2.64, 2.71, 2.71, 2.71, 2.71, 2.71, 2.72]}, "next_atom_beyond_those_A": 3.78, "Voronoi_volume_A3": 13.5, "from_the_nearest_Ru_site_A": 0.0, "Bader_charge_e": 0.35}, "over_the_lowest_form_eV": {"r²SCAN": 0.0}}], "lowest_form_over_the_lowest_state_of_Si_here_eV": {"r²SCAN": 0.0, "PBEsol": 0.0, "RPBE": 0.0}}, {"defect": "Si in place of Ru, with one Ru vacancy", "searched": {"PET-MAD": {"starts": 40, "forms": 11, "paths": 30}, "r²SCAN": {"forms": 4, "paths": 2, "further_tops_looked_at": 1}}, "forms": [{"form": "A", "Si": {"neighbours_A": {"Ru": [2.61, 2.61, 2.66, 2.66, 2.66, 2.66, 2.66, 2.7, 2.7, 2.73, 2.73]}, "next_atom_beyond_those_A": 3.77, "Voronoi_volume_A3": 14.5, "from_the_nearest_Ru_site_A": 0.02, "Bader_charge_e": 0.31}, "emptiest_Ru_site_before_it_was_emptied": {"neighbours_A": {"Ru": [2.64, 2.64, 2.64, 2.64, 2.64, 2.64, 2.7, 2.7, 2.7, 2.7, 2.7, 2.7]}, "next_atom_beyond_those_A": 3.78, "Voronoi_volume_A3": 13.5}, "nearest_atom_to_that_site_now_A": 2.6, "Si_to_that_A": 2.62, "over_the_lowest_form_eV": {"r²SCAN": 0.0}}, {"form": "B", "Si": {"neighbours_A": {"Ru": [2.63, 2.63, 2.63, 2.63, 2.64, 2.64, 2.66, 2.68, 2.73, 2.74, 2.75]}, "next_atom_beyond_those_A": 3.75, "Voronoi_volume_A3": 14.5, "from_the_nearest_Ru_site_A": 0.04, "Bader_charge_e": 0.3}, "emptiest_Ru_site_before_it_was_emptied": {"neighbours_A": {"Ru": [2.64, 2.64, 2.64, 2.64, 2.64, 2.64, 2.7, 2.7, 2.7, 2.7, 2.7, 2.7]}, "next_atom_beyond_those_A": 3.78, "Voronoi_volume_A3": 13.5}, "nearest_atom_to_that_site_now_A": 2.61, "Si_to_that_A": 2.71, "over_the_lowest_form_eV": {"r²SCAN": 0.09}}], "lowest_form_over_the_lowest_state_of_Si_here_eV": {"r²SCAN": 2.53, "PBEsol": 2.74, "RPBE": 2.38}, "main_hops": [{"hop": 1, "between_forms": ["A", "A"], "atoms_that_move_A": [["Si", 2.6]], "Si_at_the_top": {"neighbours_A": {"Ru": [2.37, 2.37, 2.37, 2.37]}, "next_atom_beyond_those_A": 2.99, "Voronoi_volume_A3": 16.8, "Bader_charge_e": 0.76}, "top_over_its_two_ends_eV": {"r²SCAN": [0.66, 0.66]}, "top_over_the_lowest_form_eV": {"r²SCAN": 0.66}}, {"hop": 2, "between_forms": ["A", "B"], "atoms_that_move_A": [["Ru", 2.58]], "Ru_at_the_top": {"neighbours_A": {"Si": [2.35], "Ru": [2.42, 2.5, 2.63, 2.79, 2.83]}, "next_atom_beyond_those_A": 3.06, "Voronoi_volume_A3": 17.2, "Bader_charge_e": -0.17}, "top_over_its_two_ends_eV": {"r²SCAN": [1.79, 1.7]}, "top_over_the_lowest_form_eV": {"r²SCAN": 1.79}}], "lowest_route_in_any_direction": {"hops_in_a_repeat": 6, "repeat_A": 4.26, "highest_hop": 2, "migration_barrier_eV": {"r²SCAN": 1.79, "PBEsol": 1.88, "RPBE": 1.64}}}, {"defect": "Si as an interstitial, or on a site beside an interstitial Ru atom", "not_calculated": "The learned potential put this defect's forms, and any routes that it found, over 1 eV above another's."}], "at_the_boundary": [{"defect": "Si on a site", "searched": {"PET-MAD": {"starts": 36, "forms": 20}, "r²SCAN": {"forms": 4}}, "forms": [{"form": "A", "Si": {"height_A": 1.49, "neighbours_A": {"Ru": [2.35, 2.45, 2.54, 2.54, 2.57, 2.59, 2.6, 2.63, 2.64, 2.96]}, "next_atom_beyond_those_A": 3.56, "Voronoi_volume_A3": 13.2, "from_the_nearest_Ru_site_A": 0.19, "Bader_charge_e": 0.57}, "over_the_lowest_form_eV": {"r²SCAN": 0.0}}, {"form": "B", "Si": {"height_A": 1.07, "neighbours_A": {"Ru": [2.37, 2.48, 2.5, 2.53, 2.55, 2.6, 2.63, 2.75, 2.77, 2.84]}, "next_atom_beyond_those_A": 3.38, "Voronoi_volume_A3": 13.5, "from_the_nearest_Ru_site_A": 0.19, "Bader_charge_e": 0.54}, "over_the_lowest_form_eV": {"r²SCAN": 0.04}}], "lowest_form_over_the_lowest_state_of_Si_here_eV": {"r²SCAN": 0.0, "PBEsol": 0.0, "RPBE": 0.0}}, {"defect": "Si in place of Ru, with one Ru vacancy", "searched": {"PET-MAD": {"starts": 292, "forms": 276, "paths": 523}, "r²SCAN": {"forms": 24, "paths": 18, "further_tops_looked_at": 10}}, "forms": [{"form": "A", "Si": {"height_A": 1.46, "neighbours_A": {"Ru": [2.35, 2.45, 2.45, 2.48, 2.52, 2.52, 2.59, 2.6, 2.89]}, "next_atom_beyond_those_A": 3.56, "Voronoi_volume_A3": 13.2, "from_the_nearest_Ru_site_A": 0.23, "Bader_charge_e": 0.59}, "emptiest_Ru_site_before_it_was_emptied": {"height_A": 0.57, "neighbours_A": {"Ru": [2.47, 2.59, 2.6, 2.6, 2.64, 2.66, 2.71, 2.72, 2.72, 2.79]}, "next_atom_beyond_those_A": 3.33, "Voronoi_volume_A3": 14.7}, "nearest_atom_to_that_site_now_A": 1.48, "Si_to_that_A": 2.77, "host_atoms_well_off_their_sites": 1, "over_the_lowest_form_eV": {"r²SCAN": 0.0}}, {"form": "B", "Si": {"height_A": 1.81, "neighbours_A": {"Ru": [2.36, 2.44, 2.48, 2.53, 2.54, 2.57, 2.58, 2.62, 2.66, 2.71]}, "next_atom_beyond_those_A": 3.53, "Voronoi_volume_A3": 12.5, "from_the_nearest_Ru_site_A": 0.14, "Bader_charge_e": 0.54}, "emptiest_Ru_site_before_it_was_emptied": {"height_A": 0.91, "neighbours_A": {"Ru": [2.33, 2.6, 2.62, 2.63, 2.65, 2.65, 2.66, 2.7, 2.71, 2.79]}, "next_atom_beyond_those_A": 3.33, "Voronoi_volume_A3": 14.2}, "nearest_atom_to_that_site_now_A": 1.85, "Si_to_that_A": 2.69, "host_atoms_well_off_their_sites": 1, "over_the_lowest_form_eV": {"r²SCAN": 0.04}}, {"form": "C", "Si": {"height_A": 0.65, "neighbours_A": {"Ru": [2.39, 2.46, 2.51, 2.56, 2.57, 2.58, 2.62, 2.8, 2.8]}, "next_atom_beyond_those_A": 3.39, "Voronoi_volume_A3": 14.1, "from_the_nearest_Ru_site_A": 0.12, "Bader_charge_e": 0.45}, "emptiest_Ru_site_before_it_was_emptied": {"height_A": 1.34, "neighbours_A": {"Ru": [2.33, 2.57, 2.59, 2.59, 2.59, 2.6, 2.64, 2.67, 2.72, 2.83]}, "next_atom_beyond_those_A": 3.66, "Voronoi_volume_A3": 13.8}, "nearest_atom_to_that_site_now_A": 1.96, "Si_to_that_A": 2.66, "over_the_lowest_form_eV": {"r²SCAN": 0.13}}, {"form": "D", "Si": {"height_A": 0.67, "neighbours_A": {"Ru": [2.39, 2.52, 2.52, 2.52, 2.55, 2.63, 2.64, 2.67, 2.81, 2.83]}, "next_atom_beyond_those_A": 3.48, "Voronoi_volume_A3": 13.7, "from_the_nearest_Ru_site_A": 0.17, "Bader_charge_e": 0.46}, "emptiest_Ru_site_before_it_was_emptied": {"height_A": 0.91, "neighbours_A": {"Ru": [2.33, 2.6, 2.62, 2.63, 2.65, 2.65, 2.66, 2.7, 2.71, 2.79]}, "next_atom_beyond_those_A": 3.33, "Voronoi_volume_A3": 14.2}, "nearest_atom_to_that_site_now_A": 2.03, "Si_to_that_A": 3.42, "over_the_lowest_form_eV": {"r²SCAN": 0.27}}, {"form": "E", "Si": {"height_A": 1.54, "neighbours_A": {"Ru": [2.31, 2.42, 2.46, 2.51, 2.52, 2.57, 2.59, 2.59, 2.87]}, "next_atom_beyond_those_A": 3.5, "Voronoi_volume_A3": 13.2, "from_the_nearest_Ru_site_A": 0.2, "Bader_charge_e": 0.59}, "emptiest_Ru_site_before_it_was_emptied": {"height_A": 0.57, "neighbours_A": {"Ru": [2.47, 2.59, 2.6, 2.6, 2.64, 2.66, 2.71, 2.72, 2.72, 2.79]}, "next_atom_beyond_those_A": 3.33, "Voronoi_volume_A3": 14.7}, "nearest_atom_to_that_site_now_A": 2.28, "Si_to_that_A": 2.82, "over_the_lowest_form_eV": {"r²SCAN": 0.32}}, {"form": "F", "Si": {"height_A": 0.65, "neighbours_A": {"Ru": [2.45, 2.48, 2.58, 2.62, 2.63, 2.66, 2.73, 2.77, 2.92, 3.04]}, "next_atom_beyond_those_A": 3.36, "Voronoi_volume_A3": 14.9, "from_the_nearest_Ru_site_A": 0.15, "Bader_charge_e": 0.44}, "emptiest_Ru_site_before_it_was_emptied": {"height_A": 0.91, "neighbours_A": {"Ru": [2.33, 2.6, 2.62, 2.63, 2.65, 2.65, 2.66, 2.7, 2.71, 2.79]}, "next_atom_beyond_those_A": 3.33, "Voronoi_volume_A3": 14.2}, "nearest_atom_to_that_site_now_A": 2.08, "Si_to_that_A": 3.85, "over_the_lowest_form_eV": {"r²SCAN": 0.6}}, {"form": "G", "Si": {"height_A": 1.08, "neighbours_A": {"Ru": [2.37, 2.48, 2.5, 2.54, 2.55, 2.58, 2.62, 2.77, 2.78, 2.85]}, "next_atom_beyond_those_A": 3.36, "Voronoi_volume_A3": 13.5, "from_the_nearest_Ru_site_A": 0.2, "Bader_charge_e": 0.54}, "emptiest_Ru_site_before_it_was_emptied": {"height_A": 0.57, "neighbours_A": {"Ru": [2.43, 2.56, 2.63, 2.65, 2.65, 2.68, 2.83, 2.87, 2.91, 3.02]}, "next_atom_beyond_those_A": 3.28, "Voronoi_volume_A3": 15.6}, "nearest_atom_to_that_site_now_A": 2.37, "Si_to_that_A": 3.86, "over_the_lowest_form_eV": {"r²SCAN": 0.76}}, {"form": "H", "Si": {"height_A": 0.52, "neighbours_A": {"Ru": [2.47, 2.51, 2.58, 2.61, 2.64, 2.65, 2.67, 2.68, 2.79]}, "next_atom_beyond_those_A": 3.25, "Voronoi_volume_A3": 15.2, "from_the_nearest_Ru_site_A": 0.12, "Bader_charge_e": 0.31}, "emptiest_Ru_site_before_it_was_emptied": {"height_A": 1.69, "neighbours_A": {"Ru": [2.47, 2.57, 2.58, 2.6, 2.6, 2.6, 2.61, 2.65, 2.67, 2.7, 2.91]}, "next_atom_beyond_those_A": 3.65, "Voronoi_volume_A3": 13.3}, "nearest_atom_to_that_site_now_A": 2.27, "Si_to_that_A": 2.39, "over_the_lowest_form_eV": {"r²SCAN": 0.9}}], "lowest_form_over_the_lowest_state_of_Si_here_eV": {"r²SCAN": 1.41, "PBEsol": 1.52, "RPBE": 1.32}, "main_hops": [{"hop": 1, "between_forms": ["C", "E"], "atoms_that_move_A": [["Si", 2.75]], "Si_at_the_top": {"height_A": 1.17, "neighbours_A": {"Ru": [2.27, 2.29, 2.29]}, "next_atom_beyond_those_A": 2.63, "Voronoi_volume_A3": 16.7, "Bader_charge_e": 1.16}, "top_over_its_two_ends_eV": {"r²SCAN": [0.95, 0.75]}, "top_over_the_lowest_form_eV": {"r²SCAN": 1.07}}, {"hop": 2, "between_forms": ["A", "E"], "atoms_that_move_A": [["Ru", 2.52], ["Ru", 2.49], ["Ru", 1.51]], "Ru_at_the_top": {"height_A": 1.48, "neighbours_A": {"Si": [2.45], "Ru": [2.52, 2.53, 2.54, 2.63, 2.69, 2.73, 2.98, 3.01]}, "next_atom_beyond_those_A": 3.19, "Voronoi_volume_A3": 15.3, "Bader_charge_e": -0.08}, "top_over_its_two_ends_eV": {"r²SCAN": [1.33, 1.01]}, "top_over_the_lowest_form_eV": {"r²SCAN": 1.33}}, {"hop": 3, "between_forms": ["D", "H"], "atoms_that_move_A": [["Ru", 2.59]], "Ru_at_the_top": {"height_A": 1.04, "neighbours_A": {"Ru": [2.35, 2.37, 2.56, 2.62], "Si": [2.44]}, "next_atom_beyond_those_A": 3.01, "Voronoi_volume_A3": 16.6, "Bader_charge_e": -0.08}, "top_over_its_two_ends_eV": {"r²SCAN": [1.11, 0.47]}, "top_over_the_lowest_form_eV": {"r²SCAN": 1.38}}, {"hop": 4, "between_forms": ["one that isn't listed", "H"], "atoms_that_move_A": [["Ru", 2.17]], "Ru_at_the_top": {"height_A": 1.27, "neighbours_A": {"Si": [2.33], "Ru": [2.45, 2.49, 2.65, 2.7, 2.73, 2.91]}, "next_atom_beyond_those_A": 3.02, "Voronoi_volume_A3": 16.2, "Bader_charge_e": -0.24}, "top_over_the_lowest_form_eV": {"r²SCAN": 1.38}}, {"hop": 5, "between_forms": ["one that isn't listed", "one that isn't listed"], "atoms_that_move_A": [["Ru", 2.48]], "Ru_at_the_top": {"height_A": 1.22, "neighbours_A": {"Ru": [2.3, 2.45, 2.5, 2.54, 2.59, 2.94, 2.95, 2.97]}, "next_atom_beyond_those_A": 3.4, "Voronoi_volume_A3": 16.6, "Bader_charge_e": 0.06}, "top_over_the_lowest_form_eV": {"r²SCAN": 1.89}}, {"hop": 6, "between_forms": ["F", "G"], "atoms_that_move_A": [["Si", 3.94]], "Si_at_the_top": {"height_A": 0.62, "neighbours_A": {"Ru": [2.21, 2.24, 2.4]}, "next_atom_beyond_those_A": 2.69, "Voronoi_volume_A3": 15.7, "Bader_charge_e": 1.02}, "top_over_its_two_ends_eV": {"r²SCAN": [1.33, 1.17]}, "top_over_the_lowest_form_eV": {"r²SCAN": 1.93}}, {"hop": 7, "between_forms": ["one that isn't listed", "one that isn't listed"], "atoms_that_move_A": [["Ru", 2.79]], "Ru_at_the_top": {"height_A": 1.11, "neighbours_A": {"Ru": [2.29, 2.37, 2.39]}, "next_atom_beyond_those_A": 2.72, "Voronoi_volume_A3": 17.1, "Bader_charge_e": 0.07}, "top_over_the_lowest_form_eV": {"r²SCAN": 1.95}}], "lowest_route_along_[-12-1-3]": {"hops_in_a_repeat": 8, "repeat_A": {"[-12-1-3]": 5.05, "normal to [-12-1-3]": 0.0}, "highest_hop": 4, "migration_barrier_eV": {"r²SCAN": 1.38, "PBEsol": 1.49, "RPBE": 1.3}}, "lowest_route_along_the_normal_to_[-12-1-3]": {"hops_in_a_repeat": 19, "repeat_A": {"[-12-1-3]": 3.62, "normal to [-12-1-3]": 6.17}, "highest_hop": 7, "migration_barrier_eV": {"r²SCAN": 1.95, "PBEsol": 2.04, "RPBE": 1.81}}}, {"defect": "Si as an interstitial, or on a site beside an interstitial Ru atom", "searched": {"PET-MAD": {"starts": 258, "forms": 77, "paths": 690}, "r²SCAN": {"forms": 6, "paths": 5, "further_tops_looked_at": 9}}, "forms": [{"form": "A", "Si": {"height_A": 0.43, "neighbours_A": {"Ru": [2.21, 2.27, 2.3, 2.37, 2.4, 2.47, 2.59, 2.63]}, "next_atom_beyond_those_A": 3.08, "Voronoi_volume_A3": 12.0, "from_the_nearest_Ru_site_A": 2.0, "Bader_charge_e": 1.17}, "over_the_lowest_form_eV": {"r²SCAN": 0.0}}, {"form": "B", "Si": {"height_A": 0.08, "neighbours_A": {"Ru": [2.25, 2.26, 2.34, 2.35, 2.35, 2.41, 2.48, 2.8, 2.85]}, "next_atom_beyond_those_A": 3.49, "Voronoi_volume_A3": 11.7, "from_the_nearest_Ru_site_A": 1.91, "Bader_charge_e": 1.06}, "over_the_lowest_form_eV": {"r²SCAN": 0.07}}, {"form": "C", "Si": {"height_A": 0.74, "neighbours_A": {"Ru": [2.26, 2.27, 2.46, 2.47, 2.53, 2.68, 2.7, 2.74, 2.75]}, "next_atom_beyond_those_A": 3.05, "Voronoi_volume_A3": 12.9, "from_the_nearest_Ru_site_A": 0.63, "Bader_charge_e": 0.92}, "Ru_atom_farthest_off_a_site": {"height_A": 0.26, "neighbours_A": {"Si": [2.27], "Ru": [2.3, 2.43, 2.45, 2.57, 2.6, 2.68, 2.7, 2.72]}, "next_atom_beyond_those_A": 3.04, "Voronoi_volume_A3": 12.8, "from_the_nearest_Ru_site_A": 1.68}, "Si_to_that_A": 2.27, "host_atoms_well_off_their_sites": 1, "over_the_lowest_form_eV": {"r²SCAN": 1.12}}], "lowest_form_over_the_lowest_state_of_Si_here_eV": {"r²SCAN": 0.41, "PBEsol": 0.4, "RPBE": 0.34}, "main_hops": [{"hop": 1, "between_forms": ["A", "B"], "atoms_that_move_A": [["Si", 3.49]], "Si_at_the_top": {"height_A": 0.08, "neighbours_A": {"Ru": [2.15, 2.24, 2.26, 2.39, 2.4]}, "next_atom_beyond_those_A": 2.82, "Voronoi_volume_A3": 13.1, "Bader_charge_e": 1.39}, "top_over_its_two_ends_eV": {"r²SCAN": [1.7, 1.63]}, "top_over_the_lowest_form_eV": {"r²SCAN": 1.7}}, {"hop": 2, "between_forms": ["B", "C"], "atoms_that_move_A": [["Si", 2.7], ["Ru", 1.73]], "Si_at_the_top": {"height_A": 0.35, "neighbours_A": {"Ru": [2.26, 2.27, 2.3, 2.34, 2.37]}, "next_atom_beyond_those_A": 2.86, "Voronoi_volume_A3": 13.8, "Bader_charge_e": 1.23}, "top_over_its_two_ends_eV": {"r²SCAN": [2.13, 1.09]}, "top_over_the_lowest_form_eV": {"r²SCAN": 2.2}}], "lowest_route_along_[-12-1-3]": {"hops_in_a_repeat": 2, "repeat_A": {"[-12-1-3]": 5.05, "normal to [-12-1-3]": 0.0}, "highest_hop": 1, "migration_barrier_eV": {"r²SCAN": 1.7, "PBEsol": 1.81, "RPBE": 1.6}}, "lowest_route_along_the_normal_to_[-12-1-3]": {"hops_in_a_repeat": 6, "repeat_A": {"[-12-1-3]": 3.62, "normal to [-12-1-3]": 6.17}, "highest_hop": 2, "migration_barrier_eV": {"r²SCAN": 2.2, "PBEsol": 2.27, "RPBE": 2.03}}}], "result": {"in the perfect crystal": {"carried_in_r²SCAN_by": "Si in place of Ru, with one Ru vacancy", "activation_energy_eV": {"r²SCAN": 4.32, "PBEsol": 4.62, "RPBE": 4.01}}, "along [-12-1-3]": {"carried_in_r²SCAN_by": "Si as an interstitial, or on a site beside an interstitial Ru atom", "activation_energy_eV": {"r²SCAN": 2.1, "PBEsol": 2.21, "RPBE": 1.94}}, "along the normal to [-12-1-3]": {"carried_in_r²SCAN_by": "Si as an interstitial, or on a site beside an interstitial Ru atom", "activation_energy_eV": {"r²SCAN": 2.61, "PBEsol": 2.67, "RPBE": 2.37}}, "segregation_energy_eV_negative_if_bound": {"r²SCAN": -1.13, "PBEsol": -1.16, "RPBE": -1.08}, "easiest_top_over_the_lowest_state_in_the_perfect_crystal_eV": {"r²SCAN": 0.97, "PBEsol": 1.05, "RPBE": 0.86}, "easiest_direction_less_the_perfect_crystal_eV": {"r²SCAN": -2.22, "PBEsol": -2.41, "RPBE": -2.08}, "agreement": "The methods agree on the sign. In r²SCAN, PBEsol and RPBE the activation energy is lower along the boundary. They span 0.33 eV, or 14% of the largest.", "with_the_segregation_energy_counted": {"about": "That difference plus the segregation energy is the change in the activation energy of the flux of Si, while it's dilute and in equilibrium with the perfect crystal. A strongly bound one soon fills its sites, and then gains less.", "easiest_direction_less_the_perfect_crystal_eV": {"r²SCAN": -3.35, "PBEsol": -3.57, "RPBE": -3.16}, "agreement": "The methods agree on the sign. In r²SCAN, PBEsol and RPBE that flux has a lower activation energy along the boundary. They span 0.41 eV, or 11% of the largest."}, "log10_rates": {"about": "The common logarithm of (kT/h) exp(−E/kT), per second, with that activation energy as E. The prefactor is assumed, and entropies and correlation are left out, so it may be off by a few powers of ten.", "at_100_C": {"easiest direction": {"r²SCAN": -15.5, "PBEsol": -17.0, "RPBE": -13.3, "spread": 3.7}, "perfect crystal": {"r²SCAN": -45.5, "PBEsol": -49.5, "RPBE": -41.3, "spread": 8.2}}, "at_400_C": {"easiest direction": {"r²SCAN": -2.6, "PBEsol": -3.4, "RPBE": -1.4, "spread": 2.0}, "perfect crystal": {"r²SCAN": -19.2, "PBEsol": -21.4, "RPBE": -16.9, "spread": 4.5}}}}, "structures": {"of": "Si as an interstitial, or on a site beside an interstitial Ru atom, at the boundary, relaxed in r²SCAN", "cell_A": [[8.6692, 6.1701, 0.0], [-6.474, 6.1701, 0.0], [0.0, 0.0, 24.8674]], "boundary_at_z_A": 12.43, "symbols": "Ru Ru Ru Ru Ru Ru Ru Ru Ru Ru Ru Ru Ru Ru Ru Ru Ru Ru Ru Ru Ru Ru Ru Ru Ru Ru Ru Ru Ru Ru Ru Ru Ru Ru Ru Ru Ru Ru Ru Ru Ru Ru Ru Ru Ru Ru Ru Ru Ru Ru Ru Ru Ru Ru Ru Ru Ru Ru Ru Ru Ru Ru Ru Ru Ru Ru Ru Ru Ru Ru Ru Ru Ru Ru Ru Ru Ru Ru Ru Ru Ru Ru Ru Ru Ru Ru Ru Ru Ru Ru Ru Ru Ru Ru Ru Ru Ru Ru Ru Ru Ru Ru Ru Ru Ru Ru Ru Ru Ru Ru Ru Ru Ru Ru Ru Ru Ru Ru Ru Ru Ru Ru Ru Ru Ru Ru Ru Ru Ru Ru Ru Ru Ru Ru Ru Ru Ru Ru Ru Ru Ru Ru Ru Ru Ru Ru Ru Ru Ru Ru Ru Ru Ru Ru Ru Ru Ru Ru Ru Ru Ru Ru Ru Ru Ru Ru Ru Ru Si", "lowest_form_A": [[4.06, 0.1, 0.57], [3.13, 2.56, 0.91], [-0.53, 4.72, 1.59], [0.55, 2.3, 1.69], [1.62, 5.29, 23.46], [2.69, 2.96, 23.52], [0.23, 3.25, 24.3], [1.37, 0.72, 24.65], [2.63, 6.27, 0.57], [1.7, 8.73, 0.91], [-1.96, 10.88, 1.59], [-0.88, 8.47, 1.69], [0.19, 11.46, 23.46], [1.26, 9.12, 23.52], [-1.19, 9.42, 24.3], [-0.06, 6.89, 24.65], [7.68, 6.27, 0.57], [6.75, 8.73, 0.91], [3.09, 10.88, 1.59], [4.17, 8.47, 1.69], [5.24, 11.46, 23.46], [6.31, 9.12, 23.52], [3.86, 9.42, 24.3], [4.99, 6.89, 24.65], [2.04, 4.41, 2.39], [2.36, 0.62, 2.5], [4.89, 0.36, 3.25], [3.81, 2.76, 3.47], [1.29, 2.46, 4.15], [0.2, 4.87, 4.24], [2.72, 4.58, 4.98], [3.08, 0.81, 5.12], [0.56, 0.52, 5.84], [-0.51, 2.94, 6.01], [2.02, 2.63, 6.72], [0.94, 5.04, 6.86], [3.47, 4.76, 7.6], [3.83, 0.99, 7.74], [1.31, 0.7, 8.46], [0.22, 3.11, 8.59], [2.77, 2.81, 9.27], [1.66, 5.16, 9.47], [-0.89, 4.93, 10.27], [4.53, 1.13, 10.34], [2.02, 0.9, 11.03], [0.97, 3.25, 11.08], [3.44, 2.96, 11.85], [2.23, 5.46, 12.2], [-0.49, 5.88, 13.0], [0.52, 3.53, 13.37], [4.11, 1.45, 14.02], [3.02, 3.85, 14.14], [1.58, 1.73, 14.86], [1.25, 5.5, 15.0], [-1.3, 5.78, 15.7], [-0.2, 3.4, 15.94], [2.32, 3.7, 16.63], [3.42, 1.29, 16.72], [0.9, 1.58, 17.45], [0.52, 5.36, 17.6], [3.06, 5.65, 18.32], [4.13, 3.24, 18.5], [1.6, 3.54, 19.19], [2.69, 1.13, 19.33], [0.17, 1.41, 20.08], [-0.2, 5.19, 20.21], [2.33, 5.48, 20.93], [3.42, 3.07, 21.05], [0.87, 3.37, 21.73], [2.01, 0.99, 21.98], [4.54, 1.27, 22.72], [-0.89, 5.06, 22.81], [0.61, 10.58, 2.39], [0.94, 6.79, 2.5], [3.47, 6.53, 3.25], [2.39, 8.93, 3.47], [-0.14, 8.64, 4.15], [-1.23, 11.04, 4.25], [1.3, 10.75, 4.98], [1.66, 6.98, 5.12], [-0.87, 6.69, 5.83], [-1.94, 9.11, 6.0], [0.59, 8.8, 6.71], [-0.48, 11.22, 6.86], [2.04, 10.94, 7.6], [2.41, 7.16, 7.73], [-0.14, 6.86, 8.41], [-1.21, 9.28, 8.59], [1.35, 8.99, 9.26], [0.21, 11.38, 9.49], [-2.32, 11.09, 10.24], [3.14, 7.29, 10.29], [0.62, 7.03, 10.85], [-0.46, 9.46, 11.04], [2.14, 9.16, 11.76], [0.81, 11.63, 12.2], [-1.88, 12.3, 12.98], [-1.02, 9.87, 13.42], [2.7, 7.61, 14.09], [1.64, 10.05, 14.12], [0.09, 7.89, 15.04], [-0.19, 11.73, 14.97], [-2.72, 11.97, 15.73], [-1.65, 9.57, 15.95], [0.89, 9.86, 16.61], [2.0, 7.46, 16.75], [-0.55, 7.76, 17.54], [-0.89, 11.53, 17.59], [1.64, 11.82, 18.32], [2.71, 9.4, 18.47], [0.18, 9.71, 19.19], [1.27, 7.3, 19.36], [-1.26, 7.58, 20.09], [-1.63, 11.36, 20.21], [0.91, 11.66, 20.93], [2.0, 9.24, 21.04], [-0.55, 9.54, 21.73], [0.58, 7.16, 21.98], [3.12, 7.44, 22.71], [-2.32, 11.23, 22.81], [5.66, 10.58, 2.39], [5.98, 6.79, 2.5], [8.52, 6.53, 3.25], [7.43, 8.93, 3.47], [4.91, 8.64, 4.15], [3.82, 11.04, 4.25], [6.34, 10.75, 4.98], [6.71, 6.98, 5.13], [4.18, 6.69, 5.84], [3.11, 9.11, 6.0], [5.64, 8.8, 6.72], [4.56, 11.22, 6.87], [7.08, 10.94, 7.6], [7.46, 7.16, 7.74], [4.93, 6.87, 8.45], [3.84, 9.28, 8.58], [6.4, 8.98, 9.25], [5.27, 11.38, 9.51], [2.73, 11.12, 10.21], [8.16, 7.3, 10.34], [5.65, 7.08, 11.02], [4.63, 9.43, 11.06], [7.06, 9.11, 11.84], [5.82, 11.61, 12.21], [3.18, 12.22, 13.0], [4.11, 9.76, 13.36], [7.75, 7.6, 14.05], [6.68, 10.01, 14.13], [5.19, 7.92, 14.87], [4.86, 11.69, 14.96], [2.33, 11.96, 15.72], [3.41, 9.57, 15.93], [5.94, 9.86, 16.61], [7.04, 7.46, 16.72], [4.52, 7.76, 17.45], [4.16, 11.53, 17.59], [6.67, 11.81, 18.32], [7.76, 9.4, 18.47], [5.23, 9.71, 19.18], [6.32, 7.3, 19.33], [3.79, 7.58, 20.08], [3.42, 11.36, 20.21], [5.95, 11.66, 20.93], [7.04, 9.24, 21.04], [4.49, 9.54, 21.73], [5.63, 7.16, 21.98], [8.16, 7.44, 22.71], [2.73, 11.23, 22.81], [0.46, 8.06, 12.87]], "top_of_the_easiest_route_A": [[4.06, 0.1, 0.57], [3.13, 2.56, 0.91], [-0.53, 4.72, 1.59], [0.55, 2.3, 1.69], [1.62, 5.29, 23.46], [2.69, 2.96, 23.52], [0.23, 3.25, 24.3], [1.37, 0.72, 24.65], [2.63, 6.27, 0.57], [1.7, 8.73, 0.91], [-1.96, 10.88, 1.59], [-0.88, 8.47, 1.69], [0.19, 11.46, 23.46], [1.26, 9.12, 23.52], [-1.19, 9.42, 24.3], [-0.06, 6.89, 24.65], [7.68, 6.27, 0.57], [6.75, 8.73, 0.91], [3.09, 10.88, 1.59], [4.17, 8.47, 1.69], [5.24, 11.46, 23.46], [6.31, 9.12, 23.52], [3.86, 9.42, 24.3], [4.99, 6.89, 24.65], [2.02, 4.41, 2.39], [2.34, 0.62, 2.5], [4.87, 0.36, 3.24], [3.78, 2.76, 3.46], [1.25, 2.46, 4.14], [0.16, 4.86, 4.24], [2.68, 4.58, 4.97], [3.03, 0.8, 5.11], [0.5, 0.52, 5.83], [-0.57, 2.93, 6.0], [1.95, 2.63, 6.71], [0.86, 5.04, 6.84], [3.38, 4.76, 7.59], [3.75, 0.98, 7.72], [1.23, 0.69, 8.44], [0.12, 3.1, 8.56], [2.67, 2.8, 9.26], [1.53, 5.18, 9.48], [-0.98, 4.91, 10.24], [4.42, 1.11, 10.3], [1.91, 0.85, 11.0], [0.86, 3.2, 11.03], [3.32, 2.82, 11.9], [2.18, 5.22, 12.1], [-0.4, 6.02, 13.02], [0.57, 3.56, 13.37], [4.22, 1.45, 14.06], [3.17, 3.89, 14.12], [1.66, 1.74, 14.85], [1.34, 5.54, 14.95], [-1.2, 5.81, 15.71], [-0.11, 3.41, 15.94], [2.42, 3.7, 16.6], [3.5, 1.29, 16.71], [0.97, 1.6, 17.46], [0.61, 5.37, 17.6], [3.13, 5.64, 18.35], [4.2, 3.23, 18.48], [1.66, 3.55, 19.19], [2.75, 1.14, 19.34], [0.22, 1.41, 20.09], [-0.16, 5.2, 20.22], [2.37, 5.48, 20.94], [3.46, 3.07, 21.05], [0.9, 3.37, 21.73], [2.03, 0.99, 21.98], [4.56, 1.27, 22.72], [-0.88, 5.06, 22.81], [0.59, 10.58, 2.39], [0.92, 6.79, 2.5], [3.44, 6.53, 3.24], [2.36, 8.93, 3.46], [-0.18, 8.63, 4.14], [-1.27, 11.04, 4.24], [1.25, 10.75, 4.97], [1.61, 6.97, 5.11], [-0.92, 6.68, 5.83], [-2.0, 9.11, 5.99], [0.52, 8.8, 6.7], [-0.56, 11.22, 6.86], [1.96, 10.93, 7.59], [2.32, 7.16, 7.7], [-0.21, 6.86, 8.41], [-1.31, 9.27, 8.53], [1.21, 8.98, 9.2], [0.1, 11.38, 9.49], [-2.42, 11.07, 10.19], [3.01, 7.32, 10.25], [0.44, 7.08, 10.96], [-0.68, 9.41, 11.02], [1.71, 9.47, 11.73], [0.7, 11.82, 12.33], [-1.86, 12.22, 13.11], [-0.8, 9.76, 13.34], [2.96, 7.67, 14.53], [1.75, 10.06, 14.16], [0.24, 7.92, 14.88], [-0.1, 11.71, 14.98], [-2.6, 11.92, 15.82], [-1.52, 9.56, 15.93], [0.98, 9.88, 16.63], [2.02, 7.45, 16.84], [-0.47, 7.76, 17.47], [-0.81, 11.53, 17.64], [1.71, 11.83, 18.33], [2.78, 9.41, 18.5], [0.24, 9.72, 19.2], [1.31, 7.3, 19.37], [-1.22, 7.58, 20.09], [-1.58, 11.36, 20.22], [0.95, 11.66, 20.93], [2.03, 9.24, 21.06], [-0.53, 9.54, 21.74], [0.6, 7.16, 21.99], [3.13, 7.44, 22.72], [-2.31, 11.23, 22.82], [5.64, 10.58, 2.39], [5.96, 6.79, 2.5], [8.49, 6.53, 3.24], [7.4, 8.93, 3.46], [4.87, 8.63, 4.15], [3.78, 11.04, 4.24], [6.3, 10.75, 4.97], [6.66, 6.98, 5.12], [4.13, 6.68, 5.83], [3.05, 9.11, 5.99], [5.57, 8.8, 6.71], [4.49, 11.22, 6.85], [7.01, 10.92, 7.6], [7.37, 7.15, 7.74], [4.84, 6.86, 8.44], [3.75, 9.26, 8.56], [6.29, 8.98, 9.27], [5.18, 11.35, 9.49], [2.68, 11.11, 10.16], [8.04, 7.29, 10.31], [5.52, 7.08, 11.01], [4.48, 9.44, 11.08], [6.97, 9.09, 11.87], [5.88, 11.65, 12.23], [3.22, 12.16, 13.04], [4.2, 9.71, 13.37], [7.86, 7.62, 14.05], [6.77, 10.04, 14.14], [5.4, 7.93, 14.9], [4.95, 11.7, 14.97], [2.43, 11.99, 15.73], [3.52, 9.64, 15.98], [6.04, 9.89, 16.63], [7.13, 7.48, 16.74], [4.6, 7.76, 17.48], [4.24, 11.56, 17.62], [6.75, 11.83, 18.32], [7.82, 9.41, 18.49], [5.29, 9.72, 19.19], [6.37, 7.3, 19.35], [3.84, 7.58, 20.09], [3.47, 11.37, 20.22], [5.99, 11.66, 20.93], [7.08, 9.24, 21.05], [4.52, 9.54, 21.73], [5.65, 7.16, 21.98], [8.18, 7.44, 22.71], [2.74, 11.23, 22.82], [2.23, 7.44, 12.52]]}, "run_times": ["search for forms and paths on the learned potential PET-MAD, 21 runs (95 to 169 atoms): 2 to 2,188 s each on 8 vCPUs (AMD EPYC, Intel Xeon).", "search for forms and paths on the learned potential PET-MAD, 2 runs (167 to 169 atoms): 3,137 to 5,861 s each on 16 vCPUs (AMD EPYC).", "force constants on the learned potential PET-MAD, from which DFT's optimiser starts, 19 runs (167 to 169 atoms): 52 to 283 s each on 8 vCPUs (AMD EPYC, Intel Xeon).", "r²SCAN relaxations of forms, paths and saddles in the DFT code, 23 runs (167 to 169 atoms): 15 to 142 s each on one H100.", "r²SCAN single point, with a search for lower electronic states, in the DFT code, 22 runs (167 to 169 atoms): 59 to 76 s each on one H100.", "PBEsol stresses of the perfect crystal, for its lattice, in the DFT code (2 atoms): 13 s on 16 vCPUs (AMD EPYC).", "PBEsol single point, with a search for lower electronic states, in the DFT code, 11 runs (167 to 169 atoms): 27 to 32 s each on one H100.", "RPBE stresses of the perfect crystal, for its lattice, in the DFT code (2 atoms): 13 s on 16 vCPUs (AMD EPYC).", "RPBE single point, with a search for lower electronic states, in the DFT code, 11 runs (167 to 169 atoms): 26 to 31 s each on one H100.", "r²SCAN single point, with a search for lower electronic states, in the DFT code (168 atoms): 60 s on one H200.", "PBEsol single point, with a search for lower electronic states, in the DFT code (168 atoms): 29 s on one H200.", "RPBE single point, with a search for lower electronic states, in the DFT code (168 atoms): 27 s on one H200.", "r²SCAN relaxations of forms, paths and saddles in the DFT code, 6 runs (95 to 96 atoms): 190 to 654 s each on 8 vCPUs (AMD EPYC 9755, Intel Xeon 6975P-C).", "r²SCAN single point, with a search for lower electronic states, in the DFT code, 6 runs (95 to 96 atoms): 676 to 1,198 s each on 8 vCPUs (AMD EPYC, AMD EPYC 9755, Intel Xeon 6975P-C).", "PBEsol single point, with a search for lower electronic states, in the DFT code, 4 runs (95 to 96 atoms): 238 to 404 s each on 8 vCPUs (AMD EPYC, AMD EPYC 9755).", "RPBE single point, with a search for lower electronic states, in the DFT code, 4 runs (95 to 96 atoms): 251 to 828 s each on 8 vCPUs (AMD EPYC, AMD EPYC 9755, Intel Xeon Platinum 8488C)."]}